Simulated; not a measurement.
{"series": "Thermal ALD from Rh(Me-amd)(CO)2 and Al(CH3)3", "what_changes": "the film or its face", "about": "These values are gathered from the members' own records, and the series may have further members that aren't given here. A pair of members is compared in the methods that have both. The methods disagree on it if two put it in opposite orders, each by more than any stated margin, and it's otherwise too close to tell if one is within that margin. Signs are counted likewise. A percentage is null where the mean size is within the margin. Agreement between methods doesn't show that they're right.", "quantities": [{"quantity": "the lowest temperature at which the precursor by itself goes on depositing its metal, or a carbide, nitride, oxide or phosphide of it, in K", "methods_and_checks": ["Our own mean-field simulations of thermal ALD on one face of the film, every 25 °C from 50 to 650 °C, with rate constants from plane-wave DFT: rev-vdW-DF2's structures and vibrations, and each functional's single points. Doses are 10 Pa of the precursor for 2 s and 100 Pa of each co-reactant for 10 s. optB88-vdW is close kin to rev-vdW-DF2, and RPBE has no dispersion, which can give a molecule a false barrier to landing. The model has only the film's own surface and buries free carbon only where a quantity says so, so it can miss the decomposition that ends a real window. It assumes that by-products never return, so that an uphill cycle can run, that a dose of Si or B limits itself, and that just one layer of a compound film can react in a cycle, and mixes freely. It also assumes that H and a co-reactant's own species don't crowd the precursor's, though in DFT's layers they do. Many windows rest on that, so a note gives rev-vdW-DF2's value with shared crowding where it differs. Each cycle has its own list of steps, whose choice can change a carbon-bearing precursor's growth hundreds of times, and decide whether there is any. A full layer can jam, since a step's products need their whole size in it, which can give a false lack of growth. Growth can be very sensitive to those sizes: making one residue 7% smaller cut one cycle's a hundredfold, and giving fragments that differ only in H their own sizes, in place of one, moved some onsets by over 200 K, in several functionals alike. Growth counts as the film's where it's near its composition, the precursor doesn't go on depositing with its residues, and no one foreign solid stays favoured, with over one atom a nm² of its foreign elements on the face, through all the doses (in unlimited growth, the precursor's) of the last cycle, or of most of the last ones where they swing. One usually is after some dose, so a real film may be impure. Growth doesn't count as self-limited where a longer dose of the precursor, or of a co-reactant with Al or Zn, was found to raise the deposit steeply, to several layers. All four functionals put every checked deposition from a halide, a carbonyl or RuO4 too far uphill, by about half of its enthalpy's mean size, so a lack of growth, or etching, may be false even where they agree. This model missed our pass mark against published processes (70% of each outcome right, and temperatures within 50 K, better than guessing their median and 75% in order). So did an earlier version, whose cases guided its changes. It ran at its own doses, on flat faces, and is fitted to no case, but wasn't built blind to any. Growth counted, self-limited or not, at any temperature that the paper tried, unless one foreign solid stayed favoured. The figures are rev-vdW-DF2's. Its new cases are too few for a pass. Of 6 processes that grew the metal, it grew it in 3, but all of those are just old cases with one more dose. In 6 that grew an oxide or a nitride, it grew no metal, but nothing else either. For 7 precursors, its temperatures of decomposition were a mean 219 K from the published ones (42% of the absolute temperature; +162 K with its sign), or 120 K (23%; +40 K) if their carbon can become graphite, against 85 K for guessing their median. Many of the published ones are only upper bounds, and one is disputed. On the old cases, which are no test of the changes, it grew the metal in 19 of the 24 that did (RPBE in 4, and rev-vdW-DF2 in 2 if every adsorbate crowds every other), and wrongly in 3 of the 11 that didn't. It was off by 78 K (16%; +58 K) in 18 lowest reported temperatures of growth, against 47 K for guessing, and by 267 K (50%; +255 K) in 8 of decomposition, or 126 K (24%; +37 K) with graphite, against 86 K. Temperatures outside 50 to 650 °C count as those ends, and without graphite 9 of the 15 precursors didn't decompose below 650 °C. Most of the processes that grew the metal burn the ligands of Ru, Rh or Ir, and none confirms the model's growth from a chloride, or of a silicide or an aluminide. The model also missed our pass mark on published processes for Co, Cu, Ni, Pt, W and four nitrides, with no silicide or aluminide among them. They were listed beforehand, but the model was then changed after runs on closely related cycles, and a few weren't calculated. In rev-vdW-DF2 it grew the metal in 13 of 15 that did (7 if every adsorbate crowds every other, and 4 in RPBE), though two of those were only a Cu precursor's own decomposition. The count stayed at 13 until more of nitrogen's steps were added, which made it 14, but that came after these results had been seen, so the gain is no test. It grew the metal in just 2 of 12 more that had been set aside as poorer tests. It grew a conducting nitride in 2 of 10 that did, and only from 450 °C. Of 28 that gave an oxide, another nitride or nothing, it wrongly grew the conductor in 11 (4 with that crowding), and nothing in 14. With O₂ or O₃ as the only co-reactant, all 12 processes of Co, Cu, Ni and W really gave oxides, but it gave the metal in 7. It was off by a mean 122 K (23% of the absolute temperature; +89 K with its sign) in 11 lowest reported temperatures of growth, most of all on the nitrides, against 79 K for guessing their median. In 11 temperatures of decomposition, many only bounds and none on Cu or Ni, it was off by 264 K (51%; +264 K), or 135 K (26%; +84 K) with graphite, against 66 K. Those figures count as 650 °C the 2 that didn't grow below that, and the 7 that didn't decompose (1 with graphite)."], "members": [{"member": "Rh(111)", "note": "The precursor's carbon has no sink in the model's main runs, so any that stays shuts the face, and limits the growth by assumption. A lack of deposition by the precursor alone, or a window's upper end, is therefore no sign that it's stable. In the other limit, if its carbon can also become graphite with no barrier, which may be too easy, the precursor alone first goes on depositing at 275 °C in rev-vdW-DF2. Only bare C atoms and chains become graphite, so any other fragments can jam the face, and delay that by over 100 K.", "rev-vdW-DF2": 548.0, "r²SCAN+rVV10": 573.0, "optB88-vdW": 548.0, "RPBE": 373.0}, {"member": "RhAl(110)", "note": "Any metal from the precursor by itself grows at this compound face's rates, though it would soon cover the face, so such growth may be false. As the precursor lands, a ligand already lets go of much of its hold on the metal, so its binding includes that, and its first barriers aren't those of the whole molecule. Whether a search finds such a form is partly chance, and can make similar precursors' binding differ by over 2 eV. The precursor's carbon has no sink in the model's main runs, so any that stays shuts the face, and limits the growth by assumption. A lack of deposition by the precursor alone, or a window's upper end, is therefore no sign that it's stable. In the other limit, if its carbon can also become graphite with no barrier, which may be too easy, the precursor alone first goes on depositing at 100 °C in rev-vdW-DF2. Only bare C atoms and chains become graphite, so any other fragments can jam the face, and delay that by over 100 K.", "rev-vdW-DF2": 373.0, "r²SCAN+rVV10": 373.0, "optB88-vdW": 348.0, "RPBE": 348.0}], "agreement": {"margin": 25.0, "all methods but RPBE": {"on_each_member's_sign": {"agree": 2, "disagree": 0}, "on_each_pair's_order": {"agree": 1, "disagree": 0}}, "all methods": {"on_each_member's_sign": {"agree": 2, "disagree": 0}, "on_each_pair's_order": {"agree": 0, "disagree": 0, "too_close_to_tell": 1}}, "r²SCAN+rVV10 against rev-vdW-DF2": {"on_each_member's_sign": {"agree": 2, "disagree": 0}, "on_each_pair's_order": {"agree": 1, "disagree": 0}, "mean_difference": 12.5, "mean_absolute_difference_as_percent_of_the_mean_size": 2.7, "mean_absolute_difference_in_changes_between_members_as_percent_of_their_mean_size": 14.3}, "optB88-vdW against rev-vdW-DF2": {"on_each_member's_sign": {"agree": 2, "disagree": 0}, "on_each_pair's_order": {"agree": 1, "disagree": 0}, "mean_difference": -12.5, "mean_absolute_difference_as_percent_of_the_mean_size": 2.7, "mean_absolute_difference_in_changes_between_members_as_percent_of_their_mean_size": 14.3}, "RPBE against rev-vdW-DF2": {"on_each_member's_sign": {"agree": 2, "disagree": 0}, "on_each_pair's_order": {"agree": 0, "disagree": 0, "too_close_to_tell": 1}, "mean_difference": -100.0, "mean_absolute_difference_as_percent_of_the_mean_size": 21.7, "mean_absolute_difference_in_changes_between_members_as_percent_of_their_mean_size": 85.7}}}, {"quantity": "the lowest temperature at which one dose of the precursor by itself leaves a C atom a nm² in broken ligands, in K", "methods_and_checks": ["Our own mean-field simulations of thermal ALD on one face of the film, every 25 °C from 50 to 650 °C, with rate constants from plane-wave DFT: rev-vdW-DF2's structures and vibrations, and each functional's single points. Doses are 10 Pa of the precursor for 2 s and 100 Pa of each co-reactant for 10 s. optB88-vdW is close kin to rev-vdW-DF2, and RPBE has no dispersion, which can give a molecule a false barrier to landing. The model has only the film's own surface and buries free carbon only where a quantity says so, so it can miss the decomposition that ends a real window. It assumes that by-products never return, so that an uphill cycle can run, that a dose of Si or B limits itself, and that just one layer of a compound film can react in a cycle, and mixes freely. It also assumes that H and a co-reactant's own species don't crowd the precursor's, though in DFT's layers they do. Many windows rest on that, so a note gives rev-vdW-DF2's value with shared crowding where it differs. Each cycle has its own list of steps, whose choice can change a carbon-bearing precursor's growth hundreds of times, and decide whether there is any. A full layer can jam, since a step's products need their whole size in it, which can give a false lack of growth. Growth can be very sensitive to those sizes: making one residue 7% smaller cut one cycle's a hundredfold, and giving fragments that differ only in H their own sizes, in place of one, moved some onsets by over 200 K, in several functionals alike. Growth counts as the film's where it's near its composition, the precursor doesn't go on depositing with its residues, and no one foreign solid stays favoured, with over one atom a nm² of its foreign elements on the face, through all the doses (in unlimited growth, the precursor's) of the last cycle, or of most of the last ones where they swing. One usually is after some dose, so a real film may be impure. Growth doesn't count as self-limited where a longer dose of the precursor, or of a co-reactant with Al or Zn, was found to raise the deposit steeply, to several layers. All four functionals put every checked deposition from a halide, a carbonyl or RuO4 too far uphill, by about half of its enthalpy's mean size, so a lack of growth, or etching, may be false even where they agree. This model missed our pass mark against published processes (70% of each outcome right, and temperatures within 50 K, better than guessing their median and 75% in order). So did an earlier version, whose cases guided its changes. It ran at its own doses, on flat faces, and is fitted to no case, but wasn't built blind to any. Growth counted, self-limited or not, at any temperature that the paper tried, unless one foreign solid stayed favoured. The figures are rev-vdW-DF2's. Its new cases are too few for a pass. Of 6 processes that grew the metal, it grew it in 3, but all of those are just old cases with one more dose. In 6 that grew an oxide or a nitride, it grew no metal, but nothing else either. For 7 precursors, its temperatures of decomposition were a mean 219 K from the published ones (42% of the absolute temperature; +162 K with its sign), or 120 K (23%; +40 K) if their carbon can become graphite, against 85 K for guessing their median. Many of the published ones are only upper bounds, and one is disputed. On the old cases, which are no test of the changes, it grew the metal in 19 of the 24 that did (RPBE in 4, and rev-vdW-DF2 in 2 if every adsorbate crowds every other), and wrongly in 3 of the 11 that didn't. It was off by 78 K (16%; +58 K) in 18 lowest reported temperatures of growth, against 47 K for guessing, and by 267 K (50%; +255 K) in 8 of decomposition, or 126 K (24%; +37 K) with graphite, against 86 K. Temperatures outside 50 to 650 °C count as those ends, and without graphite 9 of the 15 precursors didn't decompose below 650 °C. Most of the processes that grew the metal burn the ligands of Ru, Rh or Ir, and none confirms the model's growth from a chloride, or of a silicide or an aluminide. The model also missed our pass mark on published processes for Co, Cu, Ni, Pt, W and four nitrides, with no silicide or aluminide among them. They were listed beforehand, but the model was then changed after runs on closely related cycles, and a few weren't calculated. In rev-vdW-DF2 it grew the metal in 13 of 15 that did (7 if every adsorbate crowds every other, and 4 in RPBE), though two of those were only a Cu precursor's own decomposition. The count stayed at 13 until more of nitrogen's steps were added, which made it 14, but that came after these results had been seen, so the gain is no test. It grew the metal in just 2 of 12 more that had been set aside as poorer tests. It grew a conducting nitride in 2 of 10 that did, and only from 450 °C. Of 28 that gave an oxide, another nitride or nothing, it wrongly grew the conductor in 11 (4 with that crowding), and nothing in 14. With O₂ or O₃ as the only co-reactant, all 12 processes of Co, Cu, Ni and W really gave oxides, but it gave the metal in 7. It was off by a mean 122 K (23% of the absolute temperature; +89 K with its sign) in 11 lowest reported temperatures of growth, most of all on the nitrides, against 79 K for guessing their median. In 11 temperatures of decomposition, many only bounds and none on Cu or Ni, it was off by 264 K (51%; +264 K), or 135 K (26%; +84 K) with graphite, against 66 K. Those figures count as 650 °C the 2 that didn't grow below that, and the 7 that didn't decompose (1 with graphite)."], "members": [{"member": "Rh(111)", "note": "Perhaps lower in rev-vdW-DF2, r²SCAN+rVV10, optB88-vdW and RPBE. The precursor's carbon has no sink in the model's main runs, so any that stays shuts the face, and limits the growth by assumption. A lack of deposition by the precursor alone, or a window's upper end, is therefore no sign that it's stable. In the other limit, if its carbon can also become graphite with no barrier, which may be too easy, the precursor alone first goes on depositing at 275 °C in rev-vdW-DF2. Only bare C atoms and chains become graphite, so any other fragments can jam the face, and delay that by over 100 K.", "rev-vdW-DF2": 323.0, "r²SCAN+rVV10": 323.0, "optB88-vdW": 323.0, "RPBE": 323.0}, {"member": "RhAl(110)", "note": "With shared crowding, 323 K. Any metal from the precursor by itself grows at this compound face's rates, though it would soon cover the face, so such growth may be false. As the precursor lands, a ligand already lets go of much of its hold on the metal, so its binding includes that, and its first barriers aren't those of the whole molecule. Whether a search finds such a form is partly chance, and can make similar precursors' binding differ by over 2 eV. The precursor's carbon has no sink in the model's main runs, so any that stays shuts the face, and limits the growth by assumption. A lack of deposition by the precursor alone, or a window's upper end, is therefore no sign that it's stable. In the other limit, if its carbon can also become graphite with no barrier, which may be too easy, the precursor alone first goes on depositing at 100 °C in rev-vdW-DF2. Only bare C atoms and chains become graphite, so any other fragments can jam the face, and delay that by over 100 K.", "rev-vdW-DF2": 448.0, "r²SCAN+rVV10": 548.0, "optB88-vdW": 398.0, "RPBE": 773.0}], "agreement": {"margin": 25.0, "all methods but RPBE": {"on_each_member's_sign": {"agree": 2, "disagree": 0}, "on_each_pair's_order": {"agree": 1, "disagree": 0}}, "all methods": {"on_each_member's_sign": {"agree": 2, "disagree": 0}, "on_each_pair's_order": {"agree": 1, "disagree": 0}}, "r²SCAN+rVV10 against rev-vdW-DF2": {"on_each_member's_sign": {"agree": 2, "disagree": 0}, "on_each_pair's_order": {"agree": 1, "disagree": 0}, "mean_difference": 50.0, "mean_absolute_difference_as_percent_of_the_mean_size": 13.0, "mean_absolute_difference_in_changes_between_members_as_percent_of_their_mean_size": 80.0}, "optB88-vdW against rev-vdW-DF2": {"on_each_member's_sign": {"agree": 2, "disagree": 0}, "on_each_pair's_order": {"agree": 1, "disagree": 0}, "mean_difference": -25.0, "mean_absolute_difference_as_percent_of_the_mean_size": 6.5, "mean_absolute_difference_in_changes_between_members_as_percent_of_their_mean_size": 40.0}, "RPBE against rev-vdW-DF2": {"on_each_member's_sign": {"agree": 2, "disagree": 0}, "on_each_pair's_order": {"agree": 1, "disagree": 0}, "mean_difference": 162.0, "mean_absolute_difference_as_percent_of_the_mean_size": 42.2, "mean_absolute_difference_in_changes_between_members_as_percent_of_their_mean_size": 260.0}}}, {"quantity": "the lowest temperature at which the precursor by itself goes on depositing if its carbon can also become graphite with no barrier, in K", "methods_and_checks": ["Our own mean-field simulations of thermal ALD on one face of the film, every 25 °C from 50 to 650 °C, with rate constants from plane-wave DFT: rev-vdW-DF2's structures and vibrations, and each functional's single points. Doses are 10 Pa of the precursor for 2 s and 100 Pa of each co-reactant for 10 s. optB88-vdW is close kin to rev-vdW-DF2, and RPBE has no dispersion, which can give a molecule a false barrier to landing. The model has only the film's own surface and buries free carbon only where a quantity says so, so it can miss the decomposition that ends a real window. It assumes that by-products never return, so that an uphill cycle can run, that a dose of Si or B limits itself, and that just one layer of a compound film can react in a cycle, and mixes freely. It also assumes that H and a co-reactant's own species don't crowd the precursor's, though in DFT's layers they do. Many windows rest on that, so a note gives rev-vdW-DF2's value with shared crowding where it differs. Each cycle has its own list of steps, whose choice can change a carbon-bearing precursor's growth hundreds of times, and decide whether there is any. A full layer can jam, since a step's products need their whole size in it, which can give a false lack of growth. Growth can be very sensitive to those sizes: making one residue 7% smaller cut one cycle's a hundredfold, and giving fragments that differ only in H their own sizes, in place of one, moved some onsets by over 200 K, in several functionals alike. Growth counts as the film's where it's near its composition, the precursor doesn't go on depositing with its residues, and no one foreign solid stays favoured, with over one atom a nm² of its foreign elements on the face, through all the doses (in unlimited growth, the precursor's) of the last cycle, or of most of the last ones where they swing. One usually is after some dose, so a real film may be impure. Growth doesn't count as self-limited where a longer dose of the precursor, or of a co-reactant with Al or Zn, was found to raise the deposit steeply, to several layers. All four functionals put every checked deposition from a halide, a carbonyl or RuO4 too far uphill, by about half of its enthalpy's mean size, so a lack of growth, or etching, may be false even where they agree. This model missed our pass mark against published processes (70% of each outcome right, and temperatures within 50 K, better than guessing their median and 75% in order). So did an earlier version, whose cases guided its changes. It ran at its own doses, on flat faces, and is fitted to no case, but wasn't built blind to any. Growth counted, self-limited or not, at any temperature that the paper tried, unless one foreign solid stayed favoured. The figures are rev-vdW-DF2's. Its new cases are too few for a pass. Of 6 processes that grew the metal, it grew it in 3, but all of those are just old cases with one more dose. In 6 that grew an oxide or a nitride, it grew no metal, but nothing else either. For 7 precursors, its temperatures of decomposition were a mean 219 K from the published ones (42% of the absolute temperature; +162 K with its sign), or 120 K (23%; +40 K) if their carbon can become graphite, against 85 K for guessing their median. Many of the published ones are only upper bounds, and one is disputed. On the old cases, which are no test of the changes, it grew the metal in 19 of the 24 that did (RPBE in 4, and rev-vdW-DF2 in 2 if every adsorbate crowds every other), and wrongly in 3 of the 11 that didn't. It was off by 78 K (16%; +58 K) in 18 lowest reported temperatures of growth, against 47 K for guessing, and by 267 K (50%; +255 K) in 8 of decomposition, or 126 K (24%; +37 K) with graphite, against 86 K. Temperatures outside 50 to 650 °C count as those ends, and without graphite 9 of the 15 precursors didn't decompose below 650 °C. Most of the processes that grew the metal burn the ligands of Ru, Rh or Ir, and none confirms the model's growth from a chloride, or of a silicide or an aluminide. The model also missed our pass mark on published processes for Co, Cu, Ni, Pt, W and four nitrides, with no silicide or aluminide among them. They were listed beforehand, but the model was then changed after runs on closely related cycles, and a few weren't calculated. In rev-vdW-DF2 it grew the metal in 13 of 15 that did (7 if every adsorbate crowds every other, and 4 in RPBE), though two of those were only a Cu precursor's own decomposition. The count stayed at 13 until more of nitrogen's steps were added, which made it 14, but that came after these results had been seen, so the gain is no test. It grew the metal in just 2 of 12 more that had been set aside as poorer tests. It grew a conducting nitride in 2 of 10 that did, and only from 450 °C. Of 28 that gave an oxide, another nitride or nothing, it wrongly grew the conductor in 11 (4 with that crowding), and nothing in 14. With O₂ or O₃ as the only co-reactant, all 12 processes of Co, Cu, Ni and W really gave oxides, but it gave the metal in 7. It was off by a mean 122 K (23% of the absolute temperature; +89 K with its sign) in 11 lowest reported temperatures of growth, most of all on the nitrides, against 79 K for guessing their median. In 11 temperatures of decomposition, many only bounds and none on Cu or Ni, it was off by 264 K (51%; +264 K), or 135 K (26%; +84 K) with graphite, against 66 K. Those figures count as 650 °C the 2 that didn't grow below that, and the 7 that didn't decompose (1 with graphite)."], "members": [{"member": "Rh(111)", "note": "The precursor's carbon has no sink in the model's main runs, so any that stays shuts the face, and limits the growth by assumption. A lack of deposition by the precursor alone, or a window's upper end, is therefore no sign that it's stable. In the other limit, if its carbon can also become graphite with no barrier, which may be too easy, the precursor alone first goes on depositing at 275 °C in rev-vdW-DF2. Only bare C atoms and chains become graphite, so any other fragments can jam the face, and delay that by over 100 K.", "rev-vdW-DF2": 548.0, "r²SCAN+rVV10": 573.0, "optB88-vdW": 548.0, "RPBE": 373.0}, {"member": "RhAl(110)", "note": "Any metal from the precursor by itself grows at this compound face's rates, though it would soon cover the face, so such growth may be false. As the precursor lands, a ligand already lets go of much of its hold on the metal, so its binding includes that, and its first barriers aren't those of the whole molecule. Whether a search finds such a form is partly chance, and can make similar precursors' binding differ by over 2 eV. The precursor's carbon has no sink in the model's main runs, so any that stays shuts the face, and limits the growth by assumption. A lack of deposition by the precursor alone, or a window's upper end, is therefore no sign that it's stable. In the other limit, if its carbon can also become graphite with no barrier, which may be too easy, the precursor alone first goes on depositing at 100 °C in rev-vdW-DF2. Only bare C atoms and chains become graphite, so any other fragments can jam the face, and delay that by over 100 K.", "rev-vdW-DF2": 373.0, "r²SCAN+rVV10": 373.0, "optB88-vdW": 348.0, "RPBE": 348.0}], "agreement": {"margin": 25.0, "all methods but RPBE": {"on_each_member's_sign": {"agree": 2, "disagree": 0}, "on_each_pair's_order": {"agree": 1, "disagree": 0}}, "all methods": {"on_each_member's_sign": {"agree": 2, "disagree": 0}, "on_each_pair's_order": {"agree": 0, "disagree": 0, "too_close_to_tell": 1}}, "r²SCAN+rVV10 against rev-vdW-DF2": {"on_each_member's_sign": {"agree": 2, "disagree": 0}, "on_each_pair's_order": {"agree": 1, "disagree": 0}, "mean_difference": 12.5, "mean_absolute_difference_as_percent_of_the_mean_size": 2.7, "mean_absolute_difference_in_changes_between_members_as_percent_of_their_mean_size": 14.3}, "optB88-vdW against rev-vdW-DF2": {"on_each_member's_sign": {"agree": 2, "disagree": 0}, "on_each_pair's_order": {"agree": 1, "disagree": 0}, "mean_difference": -12.5, "mean_absolute_difference_as_percent_of_the_mean_size": 2.7, "mean_absolute_difference_in_changes_between_members_as_percent_of_their_mean_size": 14.3}, "RPBE against rev-vdW-DF2": {"on_each_member's_sign": {"agree": 2, "disagree": 0}, "on_each_pair's_order": {"agree": 0, "disagree": 0, "too_close_to_tell": 1}, "mean_difference": -100.0, "mean_absolute_difference_as_percent_of_the_mean_size": 21.7, "mean_absolute_difference_in_changes_between_members_as_percent_of_their_mean_size": 85.7}}}, {"quantity": "the width of the film's window of self-limited growth up to 400 °C, in K (25 for each temperature in it)", "methods_and_checks": ["Our own mean-field simulations of thermal ALD on one face of the film, every 25 °C from 50 to 650 °C, with rate constants from plane-wave DFT: rev-vdW-DF2's structures and vibrations, and each functional's single points. Doses are 10 Pa of the precursor for 2 s and 100 Pa of each co-reactant for 10 s. optB88-vdW is close kin to rev-vdW-DF2, and RPBE has no dispersion, which can give a molecule a false barrier to landing. The model has only the film's own surface and buries free carbon only where a quantity says so, so it can miss the decomposition that ends a real window. It assumes that by-products never return, so that an uphill cycle can run, that a dose of Si or B limits itself, and that just one layer of a compound film can react in a cycle, and mixes freely. It also assumes that H and a co-reactant's own species don't crowd the precursor's, though in DFT's layers they do. Many windows rest on that, so a note gives rev-vdW-DF2's value with shared crowding where it differs. Each cycle has its own list of steps, whose choice can change a carbon-bearing precursor's growth hundreds of times, and decide whether there is any. A full layer can jam, since a step's products need their whole size in it, which can give a false lack of growth. Growth can be very sensitive to those sizes: making one residue 7% smaller cut one cycle's a hundredfold, and giving fragments that differ only in H their own sizes, in place of one, moved some onsets by over 200 K, in several functionals alike. Growth counts as the film's where it's near its composition, the precursor doesn't go on depositing with its residues, and no one foreign solid stays favoured, with over one atom a nm² of its foreign elements on the face, through all the doses (in unlimited growth, the precursor's) of the last cycle, or of most of the last ones where they swing. One usually is after some dose, so a real film may be impure. Growth doesn't count as self-limited where a longer dose of the precursor, or of a co-reactant with Al or Zn, was found to raise the deposit steeply, to several layers. All four functionals put every checked deposition from a halide, a carbonyl or RuO4 too far uphill, by about half of its enthalpy's mean size, so a lack of growth, or etching, may be false even where they agree. This model missed our pass mark against published processes (70% of each outcome right, and temperatures within 50 K, better than guessing their median and 75% in order). So did an earlier version, whose cases guided its changes. It ran at its own doses, on flat faces, and is fitted to no case, but wasn't built blind to any. Growth counted, self-limited or not, at any temperature that the paper tried, unless one foreign solid stayed favoured. The figures are rev-vdW-DF2's. Its new cases are too few for a pass. Of 6 processes that grew the metal, it grew it in 3, but all of those are just old cases with one more dose. In 6 that grew an oxide or a nitride, it grew no metal, but nothing else either. For 7 precursors, its temperatures of decomposition were a mean 219 K from the published ones (42% of the absolute temperature; +162 K with its sign), or 120 K (23%; +40 K) if their carbon can become graphite, against 85 K for guessing their median. Many of the published ones are only upper bounds, and one is disputed. On the old cases, which are no test of the changes, it grew the metal in 19 of the 24 that did (RPBE in 4, and rev-vdW-DF2 in 2 if every adsorbate crowds every other), and wrongly in 3 of the 11 that didn't. It was off by 78 K (16%; +58 K) in 18 lowest reported temperatures of growth, against 47 K for guessing, and by 267 K (50%; +255 K) in 8 of decomposition, or 126 K (24%; +37 K) with graphite, against 86 K. Temperatures outside 50 to 650 °C count as those ends, and without graphite 9 of the 15 precursors didn't decompose below 650 °C. Most of the processes that grew the metal burn the ligands of Ru, Rh or Ir, and none confirms the model's growth from a chloride, or of a silicide or an aluminide. The model also missed our pass mark on published processes for Co, Cu, Ni, Pt, W and four nitrides, with no silicide or aluminide among them. They were listed beforehand, but the model was then changed after runs on closely related cycles, and a few weren't calculated. In rev-vdW-DF2 it grew the metal in 13 of 15 that did (7 if every adsorbate crowds every other, and 4 in RPBE), though two of those were only a Cu precursor's own decomposition. The count stayed at 13 until more of nitrogen's steps were added, which made it 14, but that came after these results had been seen, so the gain is no test. It grew the metal in just 2 of 12 more that had been set aside as poorer tests. It grew a conducting nitride in 2 of 10 that did, and only from 450 °C. Of 28 that gave an oxide, another nitride or nothing, it wrongly grew the conductor in 11 (4 with that crowding), and nothing in 14. With O₂ or O₃ as the only co-reactant, all 12 processes of Co, Cu, Ni and W really gave oxides, but it gave the metal in 7. It was off by a mean 122 K (23% of the absolute temperature; +89 K with its sign) in 11 lowest reported temperatures of growth, most of all on the nitrides, against 79 K for guessing their median. In 11 temperatures of decomposition, many only bounds and none on Cu or Ni, it was off by 264 K (51%; +264 K), or 135 K (26%; +84 K) with graphite, against 66 K. Those figures count as 650 °C the 2 that didn't grow below that, and the 7 that didn't decompose (1 with graphite)."], "members": [{"member": "Rh(111)", "note": "The precursor's carbon has no sink in the model's main runs, so any that stays shuts the face, and limits the growth by assumption. A lack of deposition by the precursor alone, or a window's upper end, is therefore no sign that it's stable. In the other limit, if its carbon can also become graphite with no barrier, which may be too easy, the precursor alone first goes on depositing at 275 °C in rev-vdW-DF2. Only bare C atoms and chains become graphite, so any other fragments can jam the face, and delay that by over 100 K.", "rev-vdW-DF2": 0.0, "r²SCAN+rVV10": 0.0, "optB88-vdW": 0.0, "RPBE": 0.0}, {"member": "RhAl(110)", "note": "Any metal from the precursor by itself grows at this compound face's rates, though it would soon cover the face, so such growth may be false. As the precursor lands, a ligand already lets go of much of its hold on the metal, so its binding includes that, and its first barriers aren't those of the whole molecule. Whether a search finds such a form is partly chance, and can make similar precursors' binding differ by over 2 eV. The precursor's carbon has no sink in the model's main runs, so any that stays shuts the face, and limits the growth by assumption. A lack of deposition by the precursor alone, or a window's upper end, is therefore no sign that it's stable. In the other limit, if its carbon can also become graphite with no barrier, which may be too easy, the precursor alone first goes on depositing at 100 °C in rev-vdW-DF2. Only bare C atoms and chains become graphite, so any other fragments can jam the face, and delay that by over 100 K.", "rev-vdW-DF2": 0.0, "r²SCAN+rVV10": 0.0, "optB88-vdW": 0.0, "RPBE": 0.0}], "agreement": {"margin": 25.0, "all methods but RPBE": {"on_each_member's_sign": {"agree": 0, "disagree": 0, "too_close_to_tell": 2}, "on_each_pair's_order": {"agree": 0, "disagree": 0, "too_close_to_tell": 1}}, "all methods": {"on_each_member's_sign": {"agree": 0, "disagree": 0, "too_close_to_tell": 2}, "on_each_pair's_order": {"agree": 0, "disagree": 0, "too_close_to_tell": 1}}, "r²SCAN+rVV10 against rev-vdW-DF2": {"on_each_member's_sign": {"agree": 0, "disagree": 0, "too_close_to_tell": 2}, "on_each_pair's_order": {"agree": 0, "disagree": 0, "too_close_to_tell": 1}, "mean_difference": 0.0, "mean_absolute_difference_as_percent_of_the_mean_size": null, "mean_absolute_difference_in_changes_between_members_as_percent_of_their_mean_size": null}, "optB88-vdW against rev-vdW-DF2": {"on_each_member's_sign": {"agree": 0, "disagree": 0, "too_close_to_tell": 2}, "on_each_pair's_order": {"agree": 0, "disagree": 0, "too_close_to_tell": 1}, "mean_difference": 0.0, "mean_absolute_difference_as_percent_of_the_mean_size": null, "mean_absolute_difference_in_changes_between_members_as_percent_of_their_mean_size": null}, "RPBE against rev-vdW-DF2": {"on_each_member's_sign": {"agree": 0, "disagree": 0, "too_close_to_tell": 2}, "on_each_pair's_order": {"agree": 0, "disagree": 0, "too_close_to_tell": 1}, "mean_difference": 0.0, "mean_absolute_difference_as_percent_of_the_mean_size": null, "mean_absolute_difference_in_changes_between_members_as_percent_of_their_mean_size": null}}}]}